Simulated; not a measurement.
{"property": "cleavage with guests", "host": "Rh", "host_structure": "fcc", "plane": "(1 1 1)", "guest": "Ge on Rh sites", "coverage": "4.0 per nm², which is 1 in 4 of the plane's own cells", "series": ["The cleavage of fcc Rh on (1 1 1), with guests on Rh sites, 1 in 4 cells", "The cleavage of fcc Rh on (1 1 1), with Ge on Rh sites"], "definition": "The guests lie in an ordered sheet at the cut. The work of separation is the energy to part the crystal at a cut, per unit area, and so is the sum of the two new faces' energies. The rigid one moves the two sides apart with no atom relaxed, and the traction is its slope with the opening. The relaxed work's change for each guest is the guest's energy on the new face less that in the crystal, which is the segregation energy in Rice and Wang's theory of embrittlement. A negative one weakens the crystal. The number of guests is fixed, as in a fast fracture, and every cell is neutral. The relaxed work takes them from their lowest form in the crystal to their lowest on a face, and the rigid one parts the crystal as it has relaxed around them. The rigid values are those of one cut. The cut one layer further along, or one that leaves the guests on the other half, can be weaker. Other defects of the same atoms in the crystal, such as an interstitial guest beside a vacancy, weren't searched, and may be lower. The z axis is the plane's normal, so a slab's upper face is (1 1 1).", "method": "r²SCAN in VASP 6.6.1 (a patched build), on 28 sites that are 15.4 Å thick, in a cell of 5.37 × 5.37 Å at 60°, with about 12.5 Å of vacuum once they're apart. The learned potential PET-MAD ranked the plane's cuts, of which r²SCAN's lowest was taken, and searched the clean faces for a reconstruction in this cell. It then relaxed the guest from the faces' outermost Rh sites, and from each sort of Rh site in the crystal, in 22 relaxations. r²SCAN relaxed the lowest forms, and every value and structure here is DFT's. In the crystal the plane's lattice and the cell's lean were held, and its height relaxed on the coarser mesh, so the traction at no opening isn't quite zero. The guest was given no moment of its own in its relaxations. In the guest's relaxations, the host's own atoms were given moments only on a face whose clean form has some. Proposed forms in which a layer peels off, or a whole dense plane of a clean face slides onto other sites, were left out, since in a metastable crystal they begin another phase. The slab's middle, with 4 of its atoms, was held as in the crystal. The rest was relaxed on 25 k-points, and the energy is on 75 k-points, with Methfessel–Paxton smearing of 0.16 eV and, where its faces differ, a dipole correction. A relaxation had that only if the slab has a gap and its two vacuum levels differ by over 1 eV. The closed cell has the same points in the plane, and its cut was opened by lengthening its third vector, with fewer points along that as it opens, which can move the curve's tail by up to 3% of the work. All values are from plane waves to 600 eV and the PAW datasets Rh_sv_GW and Ge_d_GW. Stresses were corrected for the basis's Pulay stress. Moments, parallel on each face, were tried on any d elements among the atoms that lose bonds. A magnetic state is given if it's over 4 meV lower, so where moments are just setting in, a traction can be too high by a few per cent of the peak. PBEsol, RPBE and r²SCAN+rVV10 repeated the key energies, and the traction at r²SCAN's peak, as single points on its structures, strained to their own lattices, but for r²SCAN+rVV10, which is on r²SCAN's. The other functionals had the starting moments of r²SCAN's magnetic states, and tried no others. Bader's charges are from critic2. Neighbours are listed out to 3.28 Å, or to 1.22 times the nearest one's distance if that is more, and gaps are those on the k-mesh. There is no spin–orbit coupling, zero-point motion or temperature.", "known_errors": "On the cases calculated so far, the main method missed its check against published measurements, most of them taken from abstracts or at second hand: against solutes' measured enthalpies of segregation to elements' surfaces, the sign was right in 63 of 69. The size was off by 85% (0.33 eV) at the median of 30, and typically 1.7 times the measured one, and the order was right in 87% of the pairs whose measurements differ by over 30%. In a few tests, a finer k-mesh, a thicker slab or single points in a second code, our DFT code, moved a guest's change in the relaxed work by about 0.01 eV, or under 1% of its cell's work. A harder search of 9 random cases moved none by over 0.01 eV. Those forms are included, but a face, or a guest on a site, may have a lower one too. The changes in the rigid work and the traction depend far more on the guest's form, and on how it lies to the cut: with N in AlN, two equally low forms give the first as 0.0 and −1.0 eV. ", "change_in_the_relaxed_work_eV_per_guest": {"r2SCAN": -0.81, "PBEsol": -0.87, "RPBE": -0.74, "r2SCAN+rVV10": -0.86}, "agreement_on_that_change": "The methods agree on the sign. They span 0.13 eV, or 16% of their mean size.", "change_in_the_relaxed_work_percent": {"r2SCAN": -11.5, "PBEsol": -11.4, "RPBE": -12.6, "r2SCAN+rVV10": -10.3}, "change_in_the_rigid_work_eV_per_guest": {"r2SCAN": -0.79, "PBEsol": -0.84, "RPBE": -0.72, "r2SCAN+rVV10": -0.83}, "change_in_the_peak_traction_percent": {"r2SCAN": -10.2, "PBEsol": -10.9, "RPBE": -11.0, "r2SCAN+rVV10": -9.9}, "agreement_on_the_traction's_change": "The methods agree on the sign. They span 1.1 percentage points, or 10% of their mean size.", "relaxed_work_of_separation_J_per_m2": {"with_guests": {"r2SCAN": 4.02, "PBEsol": 4.35, "RPBE": 3.19, "r2SCAN+rVV10": 4.77}, "clean": {"r2SCAN": 4.54, "PBEsol": 4.91, "RPBE": 3.65, "r2SCAN+rVV10": 5.32}}, "peak_traction_GPa": {"with_guests": {"r2SCAN": 31.0, "PBEsol": 33.7, "RPBE": 26.5, "r2SCAN+rVV10": 33.4}, "clean": {"r2SCAN": 34.5, "PBEsol": 37.8, "RPBE": 29.8, "r2SCAN+rVV10": 37.1}}, "cut": {"bonds_broken_in_the_cell": "12 Rh–Rh of 2.69 Å", "outermost_atoms": "4 Rh on both faces", "gap_between_its_atomic_planes_ang": 2.19}, "perfect_crystal_r2SCAN": {"space_group": "Fm-3m (225)", "conventional_cell_to_which_the_indices_refer": {"a_ang": 3.8}, "atoms": [{"element": "Rh", "neighbours_ang": "12 Rh at 2.687", "bader_charge_e": 0.0}]}, "guest_in_the_crystal_r2SCAN": {"distance_from_the_cut's_middle_ang": 1.09, "neighbours_ang": "12 Rh at 2.685", "bader_charge_e": 0.53, "expansion_along_the_normal_on_the_coarser_mesh_ang": 0.03, "that_on_the_finer_mesh_estimated_from_its_remaining_stress_ang": 0.0, "starts_on_the_coarser_mesh": [{"start": "one of the search's", "ended": "as the one given"}], "structure": {"cell_ang": [[5.374, 0.0, 0.0], [2.687, 4.654, 0.0], [-2.687, -1.551, 15.389]], "atoms_ang": ["Rh 1.344 0.776 1.105", "Rh 2.688 1.552 3.296", "Rh 4.031 2.327 5.495", "Rh 5.375 3.103 7.695", "Rh 6.718 3.879 9.880", "Rh 8.060 4.654 12.102", "Rh 2.686 3.103 1.089", "Rh 4.031 3.878 3.296", "Rh 5.375 4.654 5.495", "Rh 6.718 5.429 7.695", "Rh 8.062 6.205 9.894", "Rh 9.405 6.983 12.102", "Rh 10.749 7.757 14.290", "Rh 4.031 0.774 1.089", "Rh 5.374 1.552 3.296", "Rh 6.718 2.328 5.495", "Rh 8.061 3.103 7.695", "Rh 9.405 3.879 9.894", "Rh 10.750 4.654 12.102", "Rh 12.092 5.430 14.290", "Rh 5.375 3.103 1.089", "Rh 6.718 3.879 3.311", "Rh 8.061 4.654 5.495", "Rh 9.405 5.430 7.695", "Rh 10.748 6.205 9.894", "Rh 12.092 6.981 12.085", "Rh 13.436 7.757 14.290", "Ge 9.405 5.430 14.290"]}}, "guest_on_a_face_r2SCAN": {"face": "upper", "height_over_the_host's_outermost_atom_ang": 0.06, "neighbours_ang": "3 Rh at 2.671, 3 Rh at 2.691, 3 Rh at 2.705", "bader_charge_e": 0.35, "work_function_eV": {"upper_face": 4.93, "lower_face": 5.15}, "starts_on_the_coarser_mesh": [{"start": "one of the search's", "ended": "as the one given"}], "structure": {"cell_ang": [[5.374, 0.0, 0.0], [2.687, 4.654, 0.0], [0.0, 0.0, 25.7]], "atoms_ang": ["Rh 1.344 0.776 6.297", "Rh 2.689 1.553 8.442", "Rh 4.031 2.327 10.631", "Rh 5.374 3.103 12.832", "Rh 6.718 3.878 14.995", "Rh 8.070 4.656 17.235", "Rh 2.684 3.105 6.300", "Rh 4.031 3.876 8.442", "Rh 5.374 4.655 10.621", "Rh 6.718 5.430 12.832", "Rh 8.062 6.205 15.045", "Rh 9.403 6.973 17.235", "Rh 10.745 7.739 19.376", "Rh 4.031 0.772 6.300", "Rh 5.372 1.553 8.442", "Rh 6.718 2.326 10.621", "Rh 8.061 3.103 12.832", "Rh 9.405 3.880 15.045", "Rh 10.743 4.660 17.235", "Rh 12.109 5.436 19.376", "Rh 5.378 3.105 6.300", "Rh 6.718 3.878 8.443", "Rh 8.062 4.655 10.621", "Rh 9.405 5.430 12.832", "Rh 10.748 6.205 15.045", "Rh 12.092 6.981 17.214", "Rh 13.422 7.769 19.376", "Ge 9.405 5.430 19.440"]}}, "clean_slab_r2SCAN": {"work_function_eV": 5.12, "largest_move_from_the_crystal's_sites_ang": 0.05}, "rigid_opening_with_guests_r2SCAN": {"columns": ["opening_ang", "energy_J_per_m2", "traction_GPa"], "rows": ["0 | 0.0 | 0.51", "0.25 | 0.404 | 26.7", "0.45 | 0.997 | 31.0", "0.65 | 1.602 | 28.9", "0.9 | 2.259 | 23.5", "1.4 | 3.16 | 13.2", "2.2 | 3.8 | 4.37", "apart | 4.087 | –"]}, "rigid_opening_clean_r2SCAN": {"columns": ["opening_ang", "energy_J_per_m2", "traction_GPa"], "rows": ["0 | 0.0 | 0.17", "0.25 | 0.437 | 29.2", "0.45 | 1.093 | 34.5", "0.65 | 1.77 | 32.6", "0.9 | 2.513 | 26.8", "1.4 | 3.545 | 15.1", "2.2 | 4.276 | 4.88", "apart | 4.594 | –"]}, "run_times": ["r²SCAN relaxation of the crystal, in VASP (1 atoms): 168 s on 16 vCPUs (AMD EPYC).", "a search of cuts and their faces on the learned potential PET-MAD (7 atoms): 60 s on 16 vCPUs (Intel Xeon).", "r²SCAN relaxation of a slab, in VASP (7 atoms): 399 s on 16 vCPUs (AMD EPYC).", "r²SCAN trial of moments, in VASP (7 atoms): 632 s on 16 vCPUs (AMD EPYC).", "r²SCAN relaxation of a slab, from a shake, in VASP (7 atoms): 745 s on 16 vCPUs (AMD EPYC).", "a search of faces in a wider cell on the learned potential PET-MAD (28 atoms): 215 s on 16 vCPUs (AMD EPYC).", "r²SCAN relaxation of a slab, in VASP, 2 runs (28 atoms): 482 to 3,109 s each on 32 vCPUs (AMD EPYC).", "r²SCAN trial of moments, in VASP (28 atoms): 1,344 s on 32 vCPUs (AMD EPYC).", "r²SCAN relaxation of a slab, from a shake, in VASP (28 atoms): 6,677 s on 32 vCPUs (AMD EPYC).", "a search of a guest's sites on the learned potential PET-MAD (28 atoms): 75 s on 16 vCPUs (AMD EPYC).", "r²SCAN single point of the closed cell, in VASP, 3 runs (28 atoms): 384 to 666 s each on 32 vCPUs (AMD EPYC, Intel Xeon).", "r²SCAN single point of a slab, in VASP, 4 runs (28 atoms): 1,616 to 4,500 s each on 32 vCPUs (AMD EPYC, Intel Xeon).", "r²SCAN single point of a partly opened cut, in VASP, 12 runs (28 atoms): 842 to 1,785 s each on 32 vCPUs (AMD EPYC, Intel Xeon).", "PBEsol relaxation of the crystal, in VASP (1 atoms): 27 s on 16 vCPUs (AMD EPYC).", "PBEsol single point of the closed cell, in VASP, 2 runs (28 atoms): 501 to 848 s each on 32 vCPUs (AMD EPYC).", "PBEsol single point of a slab, in VASP, 4 runs (28 atoms): 475 to 3,125 s each on 32 vCPUs (AMD EPYC).", "PBEsol single point of a partly opened cut, in VASP, 2 runs (28 atoms): 564 to 1,074 s each on 32 vCPUs (AMD EPYC, Intel Xeon).", "RPBE relaxation of the crystal, in VASP (1 atoms): 35 s on 16 vCPUs (AMD EPYC).", "RPBE single point of the closed cell, in VASP, 2 runs (28 atoms): 401 to 899 s each on 32 vCPUs (AMD EPYC, Intel Xeon).", "RPBE single point of a slab, in VASP, 4 runs (28 atoms): 646 to 3,115 s each on 32 vCPUs (AMD EPYC, Intel Xeon).", "RPBE single point of a partly opened cut, in VASP, 2 runs (28 atoms): 669 to 758 s each on 32 vCPUs (AMD EPYC).", "r²SCAN+rVV10 single point of the closed cell, in VASP, 2 runs (28 atoms): 573 to 1,046 s each on 32 vCPUs (AMD EPYC).", "r²SCAN+rVV10 single point of a slab, in VASP, 4 runs (28 atoms): 882 to 2,828 s each on 32 vCPUs (AMD EPYC, Intel Xeon).", "r²SCAN+rVV10 single point of a partly opened cut, in VASP, 2 runs (28 atoms): 1,178 to 1,431 s each on 32 vCPUs (AMD EPYC).", "r²SCAN relaxation of the crystal with its guest, in VASP (28 atoms): 1,071 s on 32 vCPUs (AMD EPYC)."]}